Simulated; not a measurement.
{"series": "Local modes of B_Mg in rock-salt MgO, by charge", "what_changes": "the charge", "about": "These values are gathered from the members' own records, and the series may have further members that aren't given here. A pair of members is compared in the methods that have both. The methods disagree on it if two put it in opposite orders, each by more than any stated margin, and it's otherwise too close to tell if one is within that margin. Signs are counted likewise. A percentage is null where the mean size is within the margin. Agreement between methods doesn't show that they're right.", "quantities": [{"quantity": "the harmonic wavenumber of the highest local vibrational mode of the defect's light atoms and their neighbours, in cm⁻¹", "methods_and_checks": ["Plane-wave PAW DFT in VASP, by finite displacements, in cells of 64 to 224 sites. Each method relaxes the defect itself, on one fixed lattice. A mode counts as local only outside the host's phonon bands, so a defect with none may still vibrate faster than one whose mode lies in a gap between them. Another method's value is for the mode that is highest in r²SCAN, though it may not be that method's own highest. It's r²SCAN's value times their ratio, which may be from a smaller cell or fewer k-points. A small v is a vacancy. For modes of heavier atoms, r²SCAN passed a check against 45 measured lines in semiconductors, with none in an oxide. It found no mode for one. Its harmonic values of the rest were 2.0% off on average and 9% at worst, and its changes between defects in one host were 8% off, with the right sign in 269 of the 270 that were over 3%. HSE06 was about 2% off, and PBEsol and RPBE 3 to 4% too low."], "members": [{"member": "-1", "note": "In r²SCAN it lies 56% above the host's phonon bands. The light atom with the largest share is B (51%), which is nearest to O at 1.35 Å.", "r²SCAN": 1097.0, "HSE06": 1136.0, "PBEsol": 1003.0, "RPBE": 977.0}, {"member": "0", "note": "In r²SCAN it lies 10% above the host's phonon bands. The light atom with the largest share is B (68%), which is nearest to O at 1.55 Å and O at 1.55 Å.", "r²SCAN": 770.0, "HSE06": 785.0, "PBEsol": 702.0, "RPBE": 720.0}, {"member": "+1", "note": "In r²SCAN it lies 63% above the host's phonon bands. The light atom with the largest share is B (74%), which is nearest to O at 1.41 Å and O at 1.41 Å.", "r²SCAN": 1143.0, "HSE06": 1177.0, "PBEsol": 1130.0, "RPBE": 1118.0}], "agreement": {"margin": 10.0, "all methods": {"on_each_member's_sign": {"agree": 3, "disagree": 0}, "on_each_pair's_order": {"agree": 3, "disagree": 0}}, "HSE06 against r²SCAN": {"on_each_member's_sign": {"agree": 3, "disagree": 0}, "on_each_pair's_order": {"agree": 3, "disagree": 0}, "mean_difference": 29.3, "mean_absolute_difference_as_percent_of_the_mean_size": 2.9, "mean_absolute_difference_in_changes_between_members_as_percent_of_their_mean_size": 6.4}, "PBEsol against r²SCAN": {"on_each_member's_sign": {"agree": 3, "disagree": 0}, "on_each_pair's_order": {"agree": 3, "disagree": 0}, "mean_difference": -58.3, "mean_absolute_difference_as_percent_of_the_mean_size": 5.8, "mean_absolute_difference_in_changes_between_members_as_percent_of_their_mean_size": 21.7}, "RPBE against r²SCAN": {"on_each_member's_sign": {"agree": 3, "disagree": 0}, "on_each_pair's_order": {"agree": 3, "disagree": 0}, "mean_difference": -65.0, "mean_absolute_difference_as_percent_of_the_mean_size": 6.5, "mean_absolute_difference_in_changes_between_members_as_percent_of_their_mean_size": 25.5}}}]}